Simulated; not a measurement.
{"series": "Selective deposition: each precursor on a layer of BuPO₃H₂ [butylphosphonic acid] on amorphous WO₃ with 4.1 OH per nm² (a model of tungsten's native oxide)", "what_changes": "the precursor", "about": "These values are gathered from the members' own records, and the series may have further members that aren't given here. A pair of members is compared in the methods that have both. The methods disagree on it if two put it in opposite orders, each by more than any stated margin, and it's otherwise too close to tell if one is within that margin. Signs are counted likewise. A percentage is null where the mean size is within the margin. Agreement between methods doesn't show that they're right.", "quantities": [{"quantity": "the whole precursor's adsorption energy on the full layer, in eV", "methods_and_checks": ["Plane-wave PAW DFT on slabs in the DFT code. Learned potentials proposed the structures, r²SCAN+rVV10 converged them, and any other method is a single point on those. Energies have no zero-point terms. Each member has the fastest of its searched reactions, by transition-state theory at 250 °C and 10 Pa, so the sort can change along the series. A product can fall back until its by-product leaves, or until a further step uses it up, which is assumed to take a second. An H atom that splits off an arriving molecule on a metal is assumed not to return. The layer is one packing in a small periodic cell, on an ideal slab, and a missing molecule repeats in every cell. A real layer has a range of gaps, and boundaries and dirt, and can spread aside to make room. A co-reactant can also change it, as by hydrolysing a silane's remaining ligands. So these numbers don't say whether a real film grows. No barrier in a layer has been checked against a measurement. Forty cases on layers were searched again, from another seed and with twice the effort. In r²SCAN+rVV10, 76 bound states moved by 0.06 eV on average (5% of the binding), and three were lower by 0.2 to 0.9 eV. 126 reactions' tops moved by 0.15 eV (13% of their mean distance from the gas's level): 12 were lower by 0.2 to 1.3 eV, and 14 higher by 0.2 to 1.0. So the fastest rate at 250 °C moved over a hundredfold on 17 of 75 faces. Both searches share their potentials and their rules for sites, and can miss the same path. These are calculated steps on ideal slabs, and no forecast of whether or where a film grows, even where the methods agree. A rule that we built on such steps called 22 of 50 published cases of selective deposition rightly (44%), where always saying “no selectivity” gets 25."], "members": [{"member": "Hf(NMe₂)₄ [tetrakis(dimethylamido)hafnium]", "r²SCAN+rVV10": -1.5, "rev-vdW-DF2": -1.3, "optB88-vdW": -1.73, "HSE06-D3(BJ)": -1.15}, {"member": "HfCl₄ [hafnium tetrachloride]", "r²SCAN+rVV10": -1.2, "rev-vdW-DF2": -0.96, "optB88-vdW": -1.23, "HSE06-D3(BJ)": -1.28, "ωB97M-V": -1.24}, {"member": "MoCl₅ [molybdenum pentachloride]", "r²SCAN+rVV10": -0.96, "rev-vdW-DF2": -0.72, "optB88-vdW": -0.98, "HSE06-D3(BJ)": -1.24}, {"member": "Ru(EtCp)₂ [bis(ethylcyclopentadienyl)ruthenium]", "r²SCAN+rVV10": -0.95, "rev-vdW-DF2": -0.86, "optB88-vdW": -1.23, "HSE06-D3(BJ)": -1.04}]}, {"quantity": "the energy of the fastest reaction's top on the full layer, from the reactants, in eV", "methods_and_checks": ["Plane-wave PAW DFT on slabs in the DFT code. Learned potentials proposed the structures, r²SCAN+rVV10 converged them, and any other method is a single point on those. Energies have no zero-point terms. Each member has the fastest of its searched reactions, by transition-state theory at 250 °C and 10 Pa, so the sort can change along the series. A product can fall back until its by-product leaves, or until a further step uses it up, which is assumed to take a second. An H atom that splits off an arriving molecule on a metal is assumed not to return. The layer is one packing in a small periodic cell, on an ideal slab, and a missing molecule repeats in every cell. A real layer has a range of gaps, and boundaries and dirt, and can spread aside to make room. A co-reactant can also change it, as by hydrolysing a silane's remaining ligands. So these numbers don't say whether a real film grows. No barrier in a layer has been checked against a measurement. Forty cases on layers were searched again, from another seed and with twice the effort. In r²SCAN+rVV10, 76 bound states moved by 0.06 eV on average (5% of the binding), and three were lower by 0.2 to 0.9 eV. 126 reactions' tops moved by 0.15 eV (13% of their mean distance from the gas's level): 12 were lower by 0.2 to 1.3 eV, and 14 higher by 0.2 to 1.0. So the fastest rate at 250 °C moved over a hundredfold on 17 of 75 faces. Both searches share their potentials and their rules for sites, and can miss the same path. These are calculated steps on ideal slabs, and no forecast of whether or where a film grows, even where the methods agree. A rule that we built on such steps called 22 of 50 published cases of selective deposition rightly (44%), where always saying “no selectivity” gets 25."], "members": [{"member": "Hf(NMe₂)₄ [tetrakis(dimethylamido)hafnium]", "note": "Hf(NMe₂)₄ → HfC₈H₂₄N₄(H₂)*, with what it took from the face in brackets. It's taken to have no barrier, which DFT didn't test. Somewhere on its path other bonds changed too, or an inhibitor was pushed up."}, {"member": "HfCl₄ [hafnium tetrachloride]", "note": "[C₄H₉O₃P]H* + HfCl₄ → [C₄H₉O₃P]HfCl₃* + HCl, where the inhibitor's group is in square brackets.", "r²SCAN+rVV10": -0.72, "rev-vdW-DF2": -0.51, "optB88-vdW": -0.75, "HSE06-D3(BJ)": -0.76, "ωB97M-V": -0.67}, {"member": "MoCl₅ [molybdenum pentachloride]", "note": "[C₄H₉O₃P]H* + MoCl₅ → [C₄H₉O₃P]MoCl₄* + HCl, where the inhibitor's group is in square brackets. It rises to its products."}, {"member": "Ru(EtCp)₂ [bis(ethylcyclopentadienyl)ruthenium]", "note": "O–H* + Ru(EtCp)₂ → O–Ru(EtCp)* + EtCpH. Its top is a constrained structure, and no saddle.", "r²SCAN+rVV10": 0.22, "rev-vdW-DF2": 0.37, "optB88-vdW": -0.15, "HSE06-D3(BJ)": 0.31}]}, {"quantity": "the whole precursor's adsorption energy on the layer with one molecule missing, in eV", "methods_and_checks": ["Plane-wave PAW DFT on slabs in the DFT code. Learned potentials proposed the structures, r²SCAN+rVV10 converged them, and any other method is a single point on those. Energies have no zero-point terms. Each member has the fastest of its searched reactions, by transition-state theory at 250 °C and 10 Pa, so the sort can change along the series. A product can fall back until its by-product leaves, or until a further step uses it up, which is assumed to take a second. An H atom that splits off an arriving molecule on a metal is assumed not to return. The layer is one packing in a small periodic cell, on an ideal slab, and a missing molecule repeats in every cell. A real layer has a range of gaps, and boundaries and dirt, and can spread aside to make room. A co-reactant can also change it, as by hydrolysing a silane's remaining ligands. So these numbers don't say whether a real film grows. No barrier in a layer has been checked against a measurement. Forty cases on layers were searched again, from another seed and with twice the effort. In r²SCAN+rVV10, 76 bound states moved by 0.06 eV on average (5% of the binding), and three were lower by 0.2 to 0.9 eV. 126 reactions' tops moved by 0.15 eV (13% of their mean distance from the gas's level): 12 were lower by 0.2 to 1.3 eV, and 14 higher by 0.2 to 1.0. So the fastest rate at 250 °C moved over a hundredfold on 17 of 75 faces. Both searches share their potentials and their rules for sites, and can miss the same path. These are calculated steps on ideal slabs, and no forecast of whether or where a film grows, even where the methods agree. A rule that we built on such steps called 22 of 50 published cases of selective deposition rightly (44%), where always saying “no selectivity” gets 25."], "members": [{"member": "Hf(NMe₂)₄ [tetrakis(dimethylamido)hafnium]", "r²SCAN+rVV10": -1.66, "rev-vdW-DF2": -1.33, "optB88-vdW": -1.76, "HSE06-D3(BJ)": -1.47}, {"member": "HfCl₄ [hafnium tetrachloride]", "r²SCAN+rVV10": -1.17, "rev-vdW-DF2": -0.92, "optB88-vdW": -1.14, "HSE06-D3(BJ)": -1.27, "ωB97M-V": -1.24}, {"member": "MoCl₅ [molybdenum pentachloride]", "r²SCAN+rVV10": -1.02, "rev-vdW-DF2": -0.79, "optB88-vdW": -1.02, "HSE06-D3(BJ)": -1.32}, {"member": "Ru(EtCp)₂ [bis(ethylcyclopentadienyl)ruthenium]", "r²SCAN+rVV10": -1.37, "rev-vdW-DF2": -1.19, "optB88-vdW": -1.65, "HSE06-D3(BJ)": -1.49}]}, {"quantity": "the energy of the fastest reaction's top on the layer with one molecule missing, from the reactants, in eV", "methods_and_checks": ["Plane-wave PAW DFT on slabs in the DFT code. Learned potentials proposed the structures, r²SCAN+rVV10 converged them, and any other method is a single point on those. Energies have no zero-point terms. Each member has the fastest of its searched reactions, by transition-state theory at 250 °C and 10 Pa, so the sort can change along the series. A product can fall back until its by-product leaves, or until a further step uses it up, which is assumed to take a second. An H atom that splits off an arriving molecule on a metal is assumed not to return. The layer is one packing in a small periodic cell, on an ideal slab, and a missing molecule repeats in every cell. A real layer has a range of gaps, and boundaries and dirt, and can spread aside to make room. A co-reactant can also change it, as by hydrolysing a silane's remaining ligands. So these numbers don't say whether a real film grows. No barrier in a layer has been checked against a measurement. Forty cases on layers were searched again, from another seed and with twice the effort. In r²SCAN+rVV10, 76 bound states moved by 0.06 eV on average (5% of the binding), and three were lower by 0.2 to 0.9 eV. 126 reactions' tops moved by 0.15 eV (13% of their mean distance from the gas's level): 12 were lower by 0.2 to 1.3 eV, and 14 higher by 0.2 to 1.0. So the fastest rate at 250 °C moved over a hundredfold on 17 of 75 faces. Both searches share their potentials and their rules for sites, and can miss the same path. These are calculated steps on ideal slabs, and no forecast of whether or where a film grows, even where the methods agree. A rule that we built on such steps called 22 of 50 published cases of selective deposition rightly (44%), where always saying “no selectivity” gets 25."], "members": [{"member": "Hf(NMe₂)₄ [tetrakis(dimethylamido)hafnium]", "note": "Hf(NMe₂)₄ → HfC₈H₂₄N₄(H₂)*, with what it took from the face in brackets. It's taken to have no barrier, which DFT didn't test."}, {"member": "HfCl₄ [hafnium tetrachloride]", "note": "[C₄H₉O₃P]H* + HfCl₄ → [C₄H₉O₃P]HfCl₃* + HCl, where the inhibitor's group is in square brackets.", "r²SCAN+rVV10": -0.82, "rev-vdW-DF2": -0.63, "optB88-vdW": -0.83, "HSE06-D3(BJ)": -0.89, "ωB97M-V": -0.77}, {"member": "MoCl₅ [molybdenum pentachloride]", "note": "[C₄H₉O₃P]H* + MoCl₅ → [C₄H₉O₃P]MoCl₄* + HCl, where the inhibitor's group is in square brackets. Its top is a constrained structure, and no saddle. The path was still rising at its top, so the true one may be higher, unless that rise was only the springs' strain.", "r²SCAN+rVV10": -0.39, "rev-vdW-DF2": -0.22, "optB88-vdW": -0.41, "HSE06-D3(BJ)": -0.63}, {"member": "Ru(EtCp)₂ [bis(ethylcyclopentadienyl)ruthenium]", "note": "O–H* + Ru(EtCp)₂ → O–Ru(EtCp)* + EtCpH. Its top is a constrained structure, and no saddle.", "r²SCAN+rVV10": -0.24, "rev-vdW-DF2": -0.06, "optB88-vdW": -0.58, "HSE06-D3(BJ)": 0.05}]}]}